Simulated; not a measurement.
{"series": "Adsorption of the hydrogen halides on diamond(111), with one H on each top C atom", "what_changes": "the halogen", "about": "These values are gathered from the members' own records, and the series may have further members that aren't given here. A pair of members is compared in the methods that have both. The methods disagree on it if two put it in opposite orders, each by more than any stated margin, and it's otherwise too close to tell if one is within that margin. Signs are counted likewise. A percentage is null where the mean size is within the margin. Agreement between methods doesn't show that they're right.", "quantities": [{"quantity": "adsorption energy, in eV", "methods_and_checks": ["Plane-wave PAW DFT, with one adsorbate in a periodic slab's cell. A learned potential proposed the poses, r²SCAN+rVV10 relaxed the best, and the other functionals took its lowest structure, which they relaxed again on metals and left as it was elsewhere, so another form may be lower in them. Each value is for the lowest structure found in which the adsorbate stays whole, counted from the clean slab and the free adsorbate, and is negative for binding. A member that reacted in every start, or in effect in its lowest structure, is missing. Reactions weren't searched for and no barrier was calculated, so a member with no remark on a lower product may be only metastable too. Members can also differ in their cell, as each one's coverage shows, and unlike surfaces in their slab's thickness and in how fully they're ended."], "members": [{"member": "HF", "note": "1.1 per nm²; no bond to the surface; its class is unchecked against measurements", "r²SCAN+rVV10": -0.13, "rev-vdW-DF2": -0.1, "RPBE-D3": -0.13, "HSE06-D3": -0.11, "ωB97M-V": -0.11}, {"member": "HCl", "note": "1.1 per nm²; no bond to the surface; its class is unchecked against measurements", "r²SCAN+rVV10": -0.14, "rev-vdW-DF2": -0.12, "RPBE-D3": -0.15, "HSE06-D3": -0.16, "ωB97M-V": -0.14}, {"member": "HBr", "note": "1.1 per nm²; no bond to the surface; its class is unchecked against measurements", "r²SCAN+rVV10": -0.16, "rev-vdW-DF2": -0.14, "RPBE-D3": -0.17, "HSE06-D3": -0.19, "ωB97M-V": -0.16}], "agreement": {"margin": 0.05, "all methods": {"on_each_member's_sign": {"agree": 3, "disagree": 0}, "on_each_pair's_order": {"agree": 0, "disagree": 0, "too_close_to_tell": 3}}, "rev-vdW-DF2 against r²SCAN+rVV10": {"on_each_member's_sign": {"agree": 3, "disagree": 0}, "on_each_pair's_order": {"agree": 0, "disagree": 0, "too_close_to_tell": 3}, "mean_difference": 0.0233, "mean_absolute_difference_as_percent_of_the_mean_size": 16.3, "mean_absolute_difference_in_changes_between_members_as_percent_of_their_mean_size": null}, "RPBE-D3 against r²SCAN+rVV10": {"on_each_member's_sign": {"agree": 3, "disagree": 0}, "on_each_pair's_order": {"agree": 0, "disagree": 0, "too_close_to_tell": 3}, "mean_difference": -0.00667, "mean_absolute_difference_as_percent_of_the_mean_size": 4.7, "mean_absolute_difference_in_changes_between_members_as_percent_of_their_mean_size": null}, "HSE06-D3 against r²SCAN+rVV10": {"on_each_member's_sign": {"agree": 3, "disagree": 0}, "on_each_pair's_order": {"agree": 0, "disagree": 0, "too_close_to_tell": 3}, "mean_difference": -0.01, "mean_absolute_difference_as_percent_of_the_mean_size": 16.3, "mean_absolute_difference_in_changes_between_members_as_percent_of_their_mean_size": null}, "ωB97M-V against r²SCAN+rVV10": {"on_each_member's_sign": {"agree": 3, "disagree": 0}, "on_each_pair's_order": {"agree": 0, "disagree": 0, "too_close_to_tell": 3}, "mean_difference": 0.00667, "mean_absolute_difference_as_percent_of_the_mean_size": 4.7, "mean_absolute_difference_in_changes_between_members_as_percent_of_their_mean_size": null}}}]}